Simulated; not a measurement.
{"step": "SiH3SiH2SiH2* → SiH2SiH2* + SiH3*", "face": "PtSi(011)", "method": "r²SCAN+rVV10 single points in two plane-wave PAW programs, our DFT code and VASP 6.6.1 (at 600 eV, mostly on its GW or hard potentials, with real-space projectors and from a rough start in RPBE), on a saddle and the minima on its two sides, as rev-vdW-DF2 made them from a learned potential's path. They share the slab of 96 atoms, the k-mesh and the smearing. Both values are without spin, so that they can be compared. rev-vdW-DF2 found no moment at the saddle, though r²SCAN may have a lower, magnetic state. The minima needn't be the lowest states of the reactants and products, and a star marks what is adsorbed. This tests the programs, and says nothing of the functional's own error.", "bonded": {"before": "Si to 1 Si", "top": "Si to 1 Si (×2)", "after": "Si to 1 Si (×2); Si to 1 Pt"}, "top_above_the_minimum_before_it_eV": {"our DFT code": 0.467, "VASP": 0.479, "difference": "0.012 eV, 2.5% of their mean size"}, "top_above_the_minimum_after_it_eV": {"our DFT code": 1.271, "VASP": 1.278, "difference": "0.007 eV, 0.5% of their mean size"}, "run_times": ["r²SCAN+rVV10 single point on a slab in our DFT code, with a search for lower electronic states, 3 runs (106 atoms): 141 to 445 s each on 16 vCPUs (AMD EPYC, Intel Xeon)."]}